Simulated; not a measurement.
{"material": "amorphous Si₄₇Y₄₁Al₁₂ oxynitride with 37% N", "family": "silicate, aluminate and oxynitride glasses", "design": {"Al": 12, "Mg": 0, "Sr": 0, "La": 0, "Y": 41, "Sc": 0, "Ta": 0, "Ti": 0, "nitrogen": 37}, "nominal_atomic_percent": {"Si": 19.07, "Y": 16.64, "Al": 4.87, "O": 37.43, "N": 21.98}, "method": "One small cell of this glass, which a learned potential quenched from the melt. r²SCAN in the DFT code relaxed the atoms without spin, in a cell whose volume the potential had set, and HSE06 was run on the result. A gap lies between a cell's highest filled and lowest empty levels at Γ, so tail and defect states count. The formation energy is from the elements' crystals and O₂ and N₂ molecules, with no correction. The quench is many orders of magnitude faster than any real melt's, and the glass has no hydrogen or pores, so a deposited film may be denser or lighter. This composition may crystallise, unmix or lose nitrogen when it is really melted.", "check_against_measurements": "None of these values has been checked against measurements.", "atoms_in_the_cell": {"Al": 4, "N": 17, "O": 30, "Si": 15, "Y": 13}, "shows_crystalline_order": false, "formation_energy_ev_per_atom": -2.578, "r2scan_gap_ev": 3.817, "hse06_gap_ev": 4.711, "relaxation": {"converged": true, "steps": 8, "energy_change_ev": -0.14, "largest_force_left_ev_per_angstrom": 0.034}, "structure_from_the_learned_potential": {"cubic_cell_side_angstrom": 10.061, "positions_angstrom": {"Al": [[3.517, 0.3, 4.239], [3.532, 3.335, 4.951], [6.025, 0.038, 4.742], [3.744, 6.513, 4.746]], "N": [[6.994, 7.799, 8.345], [9.732, 8.388, 3.433], [9.096, 3.315, 5.171], [0.542, 8.494, 6.254], [0.099, 5.641, 2.479], [6.196, 1.153, 7.688], [3.046, 2.949, 9.093], [8.872, 7.705, 0.711], [6.691, 1.807, 5.023], [1.795, 9.909, 4.138], [6.166, 3.116, 9.727], [0.194, 9.457, 8.828], [7.14, 3.776, 7.11], [7.303, 8.823, 5.357], [4.761, 1.046, 0.043], [7.927, 5.291, 9.501], [10.055, 6.735, 8.521]], "O": [[1.513, 5.907, 6.586], [8.821, 1.727, 3.151], [9.893, 1.921, 0.649], [7.797, 6.928, 3.214], [2.978, 6.26, 9.315], [5.394, 6.729, 4.131], [3.602, 4.847, 4.084], [9.028, 1.732, 7.43], [4.501, 0.117, 5.75], [7.395, 9.505, 2.766], [4.267, 6.525, 6.443], [1.042, 3.361, 3.023], [9.066, 6.289, 5.936], [5.368, 5.334, 8.41], [0.487, 4.436, 0.012], [6.23, 6.997, 0.84], [3.402, 6.36, 1.83], [4.606, 3.05, 6.386], [7.381, 0.415, 0.005], [4.907, 9.801, 3.324], [9.765, 4.093, 7.772], [4.243, 3.69, 1.44], [2.113, 7.186, 4.352], [7.257, 3.828, 3.102], [1.412, 7.849, 0.682], [3.956, 8.442, 0.272], [2.858, 8.986, 7.869], [1.59, 0.956, 7.076], [3.275, 1.994, 3.962], [2.008, 3.473, 5.828]], "Si": [[6.155, 2.426, 6.522], [2.927, 7.247, 0.565], [9.577, 5.183, 9.01], [6.632, 4.391, 8.699], [0.166, 7.98, 9.681], [0.249, 6.878, 6.831], [1.327, 9.437, 7.495], [9.285, 7.017, 2.357], [4.401, 2.759, 0.101], [7.456, 7.016, 9.807], [8.033, 8.477, 3.869], [7.86, 2.662, 4.127], [1.088, 8.483, 4.508], [8.749, 3.208, 6.804], [6.283, 1.427, 9.383]], "Y": [[3.813, 0.973, 7.707], [0.671, 5.017, 4.646], [9.094, 0.16, 1.505], [0.777, 2.192, 8.857], [8.054, 9.689, 7.533], [3.154, 4.772, 7.622], [6.783, 6.632, 5.93], [0.954, 1.841, 4.593], [5.6, 9.346, 1.361], [2.181, 4.527, 1.603], [5.537, 5.427, 2.421], [9.182, 3.668, 1.789], [4.65, 7.551, 8.359]]}}, "structure_relaxed_by_dft": {"cubic_cell_side_angstrom": 10.061, "positions_angstrom": {"Al": [[3.491, 0.305, 4.245], [3.475, 3.321, 5.021], [5.986, 0.059, 4.786], [3.697, 6.51, 4.762]], "N": [[7.012, 7.829, 8.329], [9.705, 8.357, 3.458], [9.089, 3.376, 5.117], [0.549, 8.508, 6.278], [0.084, 5.621, 2.472], [6.222, 1.149, 7.68], [3.041, 2.978, 9.165], [8.875, 7.708, 0.703], [6.689, 1.822, 5.013], [1.769, 9.93, 4.111], [6.15, 3.129, 9.686], [0.201, 9.446, 8.86], [7.137, 3.779, 7.101], [7.264, 8.812, 5.322], [4.791, 1.064, 0.033], [7.932, 5.315, 9.463], [0.044, 6.722, 8.524]], "O": [[1.532, 5.909, 6.568], [8.808, 1.737, 3.129], [9.853, 1.918, 0.58], [7.756, 6.931, 3.153], [2.999, 6.24, 9.359], [5.366, 6.584, 4.135], [3.353, 4.855, 4.217], [9.06, 1.744, 7.335], [4.464, 0.119, 5.765], [7.403, 9.508, 2.712], [4.303, 6.598, 6.44], [1.058, 3.321, 2.991], [9.076, 6.304, 5.938], [5.371, 5.347, 8.395], [0.486, 4.416, 10.054], [6.231, 6.995, 0.79], [3.397, 6.325, 1.868], [4.603, 3.057, 6.42], [7.409, 0.432, 10.053], [4.903, 9.815, 3.346], [9.743, 4.105, 7.754], [4.296, 3.679, 1.483], [2.089, 7.22, 4.356], [7.249, 3.834, 3.062], [1.417, 7.81, 0.704], [3.974, 8.411, 0.332], [2.876, 8.972, 7.932], [1.618, 0.923, 7.119], [3.275, 2.0, 4.008], [1.97, 3.402, 5.945]], "Si": [[6.157, 2.43, 6.517], [2.94, 7.226, 0.608], [9.587, 5.179, 8.998], [6.637, 4.402, 8.683], [0.182, 7.961, 9.69], [0.263, 6.876, 6.824], [1.349, 9.421, 7.54], [9.284, 7.002, 2.356], [4.424, 2.769, 0.13], [7.477, 7.041, 9.785], [7.993, 8.477, 3.828], [7.853, 2.686, 4.107], [1.072, 8.506, 4.508], [8.747, 3.237, 6.747], [6.312, 1.438, 9.372]], "Y": [[3.814, 0.972, 7.758], [0.767, 5.038, 4.607], [9.124, 0.159, 1.481], [0.763, 2.234, 8.811], [8.094, 9.684, 7.506], [3.164, 4.778, 7.65], [6.773, 6.603, 5.918], [0.931, 1.847, 4.611], [5.589, 9.397, 1.365], [2.221, 4.461, 1.548], [5.631, 5.442, 2.348], [9.208, 3.648, 1.792], [4.661, 7.545, 8.39]]}}, "run_times": ["a learned potential's quench at 7 K/ps in LAMMPS, 4 melts to a run, 4 runs (399 to 402 atoms): 4,879 to 5,481 s each on 4 vCPUs (AMD EPYC).", "a learned potential's quench of 6 small cells in LAMMPS (79 atoms): 262 s on 4 vCPUs (AMD EPYC).", "r²SCAN relaxation, 6 runs (79 to 81 atoms): 24 to 118 s each on 16 vCPUs (AMD EPYC, Intel Xeon).", "r²SCAN single point, 6 runs (79 to 81 atoms): 7 to 13 s each on 16 vCPUs (AMD EPYC, Intel Xeon).", "HSE06 single point, 6 runs (79 to 81 atoms): 13 to 30 s each on 16 vCPUs (AMD EPYC, Intel Xeon)."]}